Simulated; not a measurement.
{"material": "R-3 CaPdF₆(01-12) on P6₃/mmc WS₂(0001)", "family": "junctions of semiconductors and insulators", "design": {"substrate": "WS2", "film": "CaPdF6", "fit": 1}, "method": "One abrupt interface between two stoichiometric slabs in vacuum, at 0 K, with the film strained to the substrate. Indices are on the axes of each space group's standard setting. Each crystal was relaxed beforehand in r²SCAN+rVV10 in VASP. The learned potential PET-MAD ranked its faces and endings, and with D3 chose the arrangement, and but for magnetic metals and some other magnets set the film's thinning and inner displacements and each slab's far face, which DFT holds as they are. r²SCAN+rVV10 in our DFT code (PAW, 480 eV, dipole correction) relaxed up to 6 Å on each side of the interface, and the same atoms of each slab alone, for up to three pairs of endings. The values are those of the pair with the highest work of separation less the cost of its two cuts, which is the potential's less what the bare slabs gain in DFT. Band edges are those of the unstrained bulk crystals in HSE06, plus any spin–orbit shift from r²SCAN in VASP, lined up by the atoms' potentials in each slab's middle, and followed to the interface along any field there.", "check_against_measurements": {"summary": "The valence offsets were compared with published measurements on 103 pairs, whatever face was measured, and the conduction offsets on 40, many of them derived from measured gaps. They were 0.91 and 0.93 eV off (root mean square). Half of the valence offsets were within 0.38 eV, but 19 missed by over 1 eV, and the worst by 3.9 eV. Sorted afterwards, those with a face that is said to be made neutral by a partly filled plane, or with a warning of a field, did no better than predicting no change, and those with a gap of over 6 eV were about 1.2 eV off. The work and the dipole are unchecked. About a fifth of the library was added after this comparison: most of its magnets, ordered alloys and semimetals, every crystal of over 24 atoms, and those with Pr, Nd or a noble gas.", "properties": {"valence offset": {"bar": "missed, with a mean error in a change of 0.92 eV, against a bar of 0.35 and 1.76 for predicting no change", "least_change_taken_as_resolved": "0.95 eV"}, "conduction offset": {"bar": "missed, with a mean error in a change of 0.70 eV, against a bar of 0.35 and 1.42 for predicting no change", "least_change_taken_as_resolved": "0.95 eV"}}}, "known_limit": "Our DFT code often warns that a k-mesh, which is shifted off Γ, lacks the crystal's symmetry. For 107 bulk crystals with that warning, the HSE06 gaps were within 0.1 eV of VASP's. Its effect on the slabs is untested.", "warnings": ["Nothing tests how far the two crystals would react in time, or whether this interface could be grown. Other faces, endings or oxygen contents can give very different values."], "caution": "Some of these results are doubtful; see the notes after them.", "substrate": {"formula": "WS2", "space_group": "P6_3/mmc", "lattice_lengths_A": [3.167, 3.167, 12.419], "face": "(0001)", "cells_in_the_ending": 1, "outer_planes_before_relaxing": "S, W at 1.6 Å", "on_the_relaxed_bare_face": "each element's outermost atom lies at a depth of 0.0 Å for S and 1.6 Å for W", "hse06_gap_eV": 1.5, "r2scan_rvv10_gap_without_spin_orbit_coupling_eV": 1.11, "spin_orbit_coupling_included": true, "bare_ionisation_energy_eV": 5.46, "bare_electron_affinity_eV": 3.95}, "film": {"formula": "CaPdF6", "space_group": "R-3", "lattice_lengths_A": [5.058, 5.058, 14.7], "face": "(01-12)", "cells_in_the_ending": 1, "outer_planes_before_relaxing": "F, F₂ at 1.0 Å, CaPd at 1.7 Å, F₂ at 2.3 Å", "on_the_relaxed_bare_face": "each element's outermost atom lies at a depth of 0.0 Å for F, 1.4 Å for Pd and 1.4 Å for Ca", "note": "The lattice lengths are the unstrained crystal's, and the bare levels the strained film's.", "hse06_gap_eV": 4.43, "r2scan_rvv10_gap_without_spin_orbit_coupling_eV": 2.65, "spin_orbit_coupling_included": true, "bare_ionisation_energy_eV": 10.14, "bare_electron_affinity_eV": 5.7}, "fit": "3 cells of CaPdF₆(01-12) on 10 of WS₂(0001), with [01-1-1] along [1-100], in 86.9 Å² and 240 atoms; the film is strained by +4.4% and −3.8% in the plane and +0.6% along its normal", "values": {"valence_offset_eV": -3.79, "conduction_offset_eV": -0.86, "work_of_separation_J_per_m2": 0.26, "shortest_distance_across_A": 2.78, "interface_dipole_eV": 0.89, "alignment": "staggered (type II), with the lower conduction edge in CaPdF₆ and the higher valence edge in WS₂"}, "standard_errors": {"valence_offset_eV": 0.2, "conduction_offset_eV": 0.2, "interface_dipole_eV": 0.2}, "definitions": {"valence_offset_eV": "The film's valence edge less the substrate's.", "conduction_offset_eV": "The film's conduction edge less the substrate's.", "work_of_separation_J_per_m2": "The energy to part the interface into two relaxed slabs, with the film still strained.", "shortest_distance_across_A": "The shortest distance between an atom of the substrate and one of the film.", "interface_dipole_eV": "How far joining raises the film's levels against the substrate's, from where a common vacuum level puts them.", "standard_errors": "Rough allowances for tied endings, a field in a slab, charge in r²SCAN's bands or a semimetal's gap on the k-mesh. They aren't statistical, and leave out the method's own error."}, "search": ["the learned potential PET-MAD, with D3's dispersion, relaxed 32 placings, and has a work of separation of 0.44 J/m² for this one", "WS₂ ends, before relaxing and in one cell of its face, in S, W at 1.6 Å", "CaPdF₆ ends, before relaxing and in one cell of its face, in F, F₂ at 1.0 Å, CaPd at 1.7 Å, F₂ at 2.3 Å"], "other_endings": [], "bonding": "shortest distance across 2.78 Å (F–S, the film's atom first); contacts within 1.17 times their covalent radii and 0.7 Å of both atoms' shortest: none", "structure": {"cell_A": [[0.0, 5.486, 0.0], [-15.837, 0.0, 0.0], [0.0, 0.0, 56.0]], "symbols": "S W S S W S S W S S W S S W S S W S S W S S W S S W S S W S S W S S W S S W S S W S S W S S W S S W S S W S S W S S W S S W S S W S S W S S W S S W S S W S S W S S W S S W S S W S S W S S W S S W S S W S S W S S W S S W S S W S S W S S W S F F F Ca Pd F F F F F F Ca Pd F F F F F F Ca Pd F F F F F F Ca Pd F F F F F F Ca Pd F F F F F F Ca Pd F F F F F F Ca Pd F F F F F F Ca Pd F F F F F F Ca Pd F F F F F F Ca Pd F F F F F F Ca Pd F F F F F F Ca Pd F F F F F F Ca Pd F F F F F F Ca Pd F F F F F F Ca Pd F F F", "substrate_atoms": 120, "positions_from_the_learned_potential_A": [[-11.08, 0.91, 6.81], [-12.67, 1.83, 8.37], [-11.09, 0.91, 9.93], [-12.67, 1.83, 12.99], [-11.09, 0.91, 14.55], [-12.67, 1.83, 16.11], [-11.09, 0.91, 19.2], [-12.67, 1.83, 20.76], [-11.09, 0.91, 22.32], [-12.68, 1.83, 25.38], [-11.09, 0.92, 26.93], [-12.66, 1.84, 28.5], [-12.67, 3.66, 6.81], [-14.25, 4.57, 8.37], [-12.67, 3.66, 9.93], [-14.25, 4.57, 12.99], [-12.67, 3.66, 14.55], [-14.25, 4.57, 16.11], [-12.67, 3.66, 19.2], [-14.25, 4.57, 20.76], [-12.67, 3.66, 22.32], [-14.27, 4.57, 25.4], [-12.68, 3.66, 26.94], [-14.24, 4.57, 28.52], [-7.92, 0.91, 6.81], [-9.5, 1.83, 8.37], [-7.92, 0.91, 9.93], [-9.5, 1.83, 12.99], [-7.92, 0.91, 14.55], [-9.5, 1.83, 16.11], [-7.92, 0.91, 19.2], [-9.5, 1.83, 20.76], [-7.92, 0.91, 22.32], [-9.5, 1.82, 25.38], [-7.92, 0.91, 26.95], [-9.52, 1.82, 28.5], [-9.5, 3.66, 6.81], [-11.09, 4.57, 8.37], [-9.5, 3.66, 9.93], [-11.09, 4.57, 12.99], [-9.5, 3.66, 14.55], [-11.09, 4.57, 16.11], [-9.5, 3.66, 19.2], [-11.09, 4.57, 20.76], [-9.5, 3.66, 22.32], [-11.09, 4.57, 25.38], [-9.5, 3.65, 26.93], [-11.08, 4.57, 28.49], [-4.75, 0.91, 6.81], [-6.34, 1.83, 8.37], [-4.75, 0.91, 9.93], [-6.33, 1.83, 12.99], [-4.75, 0.91, 14.55], [-6.33, 1.83, 16.11], [-4.75, 0.91, 19.2], [-6.33, 1.83, 20.76], [-4.75, 0.91, 22.32], [-6.33, 1.83, 25.4], [-4.75, 0.92, 26.98], [-6.35, 1.84, 28.52], [-6.33, 3.66, 6.81], [-7.92, 4.57, 8.37], [-6.33, 3.66, 9.93], [-7.92, 4.57, 12.99], [-6.33, 3.66, 14.55], [-7.92, 4.57, 16.11], [-6.33, 3.66, 19.2], [-7.92, 4.57, 20.76], [-6.33, 3.66, 22.32], [-7.91, 4.57, 25.38], [-6.34, 3.66, 26.96], [-7.94, 4.57, 28.51], [-1.58, 0.91, 6.81], [-3.17, 1.83, 8.37], [-1.58, 0.91, 9.93], [-3.17, 1.83, 12.99], [-1.58, 0.91, 14.55], [-3.17, 1.83, 16.11], [-1.58, 0.91, 19.2], [-3.17, 1.83, 20.76], [-1.58, 0.91, 22.32], [-3.17, 1.83, 25.42], [-1.59, 0.92, 26.99], [-3.17, 1.83, 28.54], [-3.17, 3.66, 6.81], [-4.75, 4.57, 8.37], [-3.17, 3.66, 9.93], [-4.75, 4.57, 12.99], [-3.17, 3.66, 14.55], [-4.75, 4.57, 16.11], [-3.17, 3.66, 19.2], [-4.75, 4.57, 20.76], [-3.17, 3.66, 22.32], [-4.74, 4.58, 25.42], [-3.17, 3.66, 26.99], [-4.77, 4.57, 28.53], [-14.25, 0.91, 6.81], [-0.0, 1.83, 8.37], [-14.25, 0.91, 9.93], [-0.0, 1.83, 12.99], [-14.25, 0.91, 14.55], [-0.0, 1.83, 16.11], [-14.25, 0.91, 19.2], [-0.0, 1.83, 20.76], [-14.25, 0.91, 22.32], [-0.01, 1.83, 25.41], [-14.25, 0.92, 26.96], [-15.82, 1.83, 28.53], [-15.84, 3.66, 6.81], [-1.58, 4.57, 8.37], [-15.84, 3.66, 9.93], [-1.58, 4.57, 12.99], [-0.0, 3.66, 14.55], [-1.58, 4.57, 16.11], [-0.0, 3.66, 19.2], [-1.58, 4.57, 20.76], [-0.0, 3.66, 22.32], [-1.59, 4.58, 25.43], [-0.0, 3.66, 26.98], [-1.58, 4.58, 28.55], [-14.39, 3.79, 49.19], [-11.94, 4.38, 48.21], [-12.74, 1.82, 48.19], [-10.9, 0.69, 47.45], [-13.5, 3.47, 47.57], [-14.23, 5.13, 46.93], [-15.05, 2.55, 46.94], [-12.63, 3.14, 45.86], [-11.66, 0.41, 45.4], [-14.49, 1.01, 44.39], [-15.32, 3.95, 44.35], [-13.41, 2.86, 43.73], [-10.77, 0.12, 43.73], [-11.51, 1.77, 43.13], [-12.34, 4.73, 43.08], [-15.22, 5.3, 42.04], [-14.25, 2.57, 41.64], [-11.84, 3.15, 40.6], [-12.68, 0.62, 40.55], [-10.77, 5.02, 39.95], [-13.41, 2.27, 39.95], [-14.15, 3.93, 39.34], [-14.98, 1.4, 39.3], [-12.58, 1.97, 38.25], [-11.61, 4.73, 37.86], [-14.48, 5.31, 36.81], [-15.32, 2.77, 36.77], [-13.43, 1.69, 36.15], [-10.77, 4.44, 36.18], [-11.5, 0.62, 35.56], [-12.31, 3.52, 35.5], [-15.19, 4.1, 34.49], [-14.14, 1.46, 33.81], [-11.71, 1.86, 32.59], [-12.37, 4.76, 33.08], [-10.38, 3.63, 32.55], [-13.24, 0.76, 32.23], [-14.13, 2.25, 31.33], [-14.76, 5.15, 31.77], [-12.35, 0.08, 30.68], [-3.83, 3.79, 49.19], [-1.38, 4.38, 48.21], [-2.18, 1.82, 48.19], [-0.34, 0.69, 47.45], [-2.94, 3.47, 47.57], [-3.67, 5.13, 46.93], [-4.5, 2.55, 46.94], [-2.07, 3.14, 45.86], [-1.1, 0.41, 45.4], [-3.94, 1.01, 44.39], [-4.76, 3.95, 44.35], [-2.86, 2.86, 43.73], [-0.21, 0.12, 43.73], [-0.95, 1.77, 43.13], [-1.78, 4.73, 43.08], [-4.66, 5.3, 42.04], [-3.69, 2.57, 41.64], [-1.29, 3.15, 40.6], [-2.12, 0.62, 40.55], [-0.22, 5.02, 39.95], [-2.85, 2.27, 39.95], [-3.59, 3.93, 39.34], [-4.42, 1.4, 39.3], [-2.02, 1.97, 38.25], [-1.05, 4.73, 37.86], [-3.93, 5.31, 36.81], [-4.76, 2.77, 36.77], [-2.86, 1.69, 36.15], [-0.22, 4.44, 36.18], [-0.95, 0.62, 35.58], [-1.84, 3.61, 35.6], [-4.64, 3.91, 34.52], [-3.98, 0.67, 33.54], [-1.73, 2.17, 33.58], [-1.65, 5.06, 32.57], [-15.83, 3.31, 32.55], [-2.68, 1.19, 32.24], [-3.71, 2.78, 31.81], [-3.73, 0.12, 31.0], [-1.29, 1.87, 31.06], [-9.11, 3.79, 49.19], [-6.66, 4.38, 48.21], [-7.46, 1.82, 48.19], [-5.62, 0.69, 47.45], [-8.22, 3.47, 47.57], [-8.95, 5.13, 46.93], [-9.78, 2.55, 46.94], [-7.35, 3.14, 45.86], [-6.38, 0.41, 45.4], [-9.21, 1.01, 44.39], [-10.04, 3.95, 44.35], [-8.13, 2.86, 43.73], [-5.49, 0.12, 43.73], [-6.23, 1.77, 43.13], [-7.06, 4.73, 43.08], [-9.94, 5.3, 42.04], [-8.97, 2.57, 41.64], [-6.57, 3.15, 40.6], [-7.4, 0.62, 40.55], [-5.5, 5.02, 39.95], [-8.13, 2.27, 39.95], [-8.87, 3.93, 39.34], [-9.7, 1.4, 39.3], [-7.3, 1.97, 38.25], [-6.33, 4.73, 37.86], [-9.21, 5.31, 36.81], [-10.04, 2.77, 36.77], [-8.14, 1.68, 36.17], [-5.5, 4.41, 36.18], [-6.2, 0.62, 35.58], [-7.08, 3.53, 35.55], [-9.81, 4.24, 34.53], [-8.93, 1.85, 33.72], [-6.41, 2.29, 32.69], [-7.22, 5.16, 33.31], [-5.23, 4.37, 32.44], [-7.88, 1.13, 32.27], [-8.65, 2.61, 31.25], [-9.36, 5.48, 31.72], [-6.73, 0.3, 30.94]], "relaxed_positions_A": [[-11.08, 0.91, 6.81], [-12.67, 1.83, 8.37], [-11.09, 0.91, 9.93], [-12.67, 1.83, 12.99], [-11.09, 0.91, 14.55], [-12.67, 1.83, 16.11], [-11.09, 0.91, 19.2], [-12.67, 1.83, 20.76], [-11.09, 0.91, 22.32], [-12.68, 1.83, 25.38], [-11.09, 0.92, 26.94], [-12.66, 1.84, 28.5], [-12.67, 3.66, 6.81], [-14.25, 4.57, 8.37], [-12.67, 3.66, 9.93], [-14.25, 4.57, 12.99], [-12.67, 3.66, 14.55], [-14.25, 4.57, 16.11], [-12.67, 3.66, 19.2], [-14.25, 4.57, 20.76], [-12.67, 3.66, 22.32], [-14.27, 4.58, 25.39], [-12.67, 3.66, 26.94], [-14.24, 4.58, 28.52], [-7.92, 0.91, 6.81], [-9.5, 1.83, 8.37], [-7.92, 0.91, 9.93], [-9.5, 1.83, 12.99], [-7.92, 0.91, 14.55], [-9.5, 1.83, 16.11], [-7.92, 0.91, 19.2], [-9.5, 1.83, 20.76], [-7.92, 0.91, 22.32], [-9.5, 1.83, 25.38], [-7.92, 0.92, 26.95], [-9.51, 1.83, 28.5], [-9.5, 3.66, 6.81], [-11.09, 4.57, 8.37], [-9.5, 3.66, 9.93], [-11.09, 4.57, 12.99], [-9.5, 3.66, 14.55], [-11.09, 4.57, 16.11], [-9.5, 3.66, 19.2], [-11.09, 4.57, 20.76], [-9.5, 3.66, 22.32], [-11.09, 4.57, 25.38], [-9.5, 3.66, 26.93], [-11.08, 4.57, 28.5], [-4.75, 0.91, 6.81], [-6.34, 1.83, 8.37], [-4.75, 0.91, 9.93], [-6.33, 1.83, 12.99], [-4.75, 0.91, 14.55], [-6.33, 1.83, 16.11], [-4.75, 0.91, 19.2], [-6.33, 1.83, 20.76], [-4.75, 0.91, 22.32], [-6.33, 1.83, 25.4], [-4.75, 0.92, 26.97], [-6.35, 1.85, 28.52], [-6.33, 3.66, 6.81], [-7.92, 4.57, 8.37], [-6.33, 3.66, 9.93], [-7.92, 4.57, 12.99], [-6.33, 3.66, 14.55], [-7.92, 4.57, 16.11], [-6.33, 3.66, 19.2], [-7.92, 4.57, 20.76], [-6.33, 3.66, 22.32], [-7.91, 4.58, 25.38], [-6.34, 3.66, 26.95], [-7.93, 4.57, 28.51], [-1.58, 0.91, 6.81], [-3.17, 1.83, 8.37], [-1.58, 0.91, 9.93], [-3.17, 1.83, 12.99], [-1.58, 0.91, 14.55], [-3.17, 1.83, 16.11], [-1.58, 0.91, 19.2], [-3.17, 1.83, 20.76], [-1.58, 0.91, 22.32], [-3.17, 1.84, 25.42], [-1.58, 0.92, 26.98], [-3.17, 1.84, 28.54], [-3.17, 3.66, 6.81], [-4.75, 4.57, 8.37], [-3.17, 3.66, 9.93], [-4.75, 4.57, 12.99], [-3.17, 3.66, 14.55], [-4.75, 4.57, 16.11], [-3.17, 3.66, 19.2], [-4.75, 4.57, 20.76], [-3.17, 3.66, 22.32], [-4.74, 4.58, 25.41], [-3.17, 3.66, 26.98], [-4.77, 4.57, 28.53], [-14.25, 0.91, 6.81], [-0.0, 1.83, 8.37], [-14.25, 0.91, 9.93], [0.0, 1.83, 12.99], [-14.25, 0.91, 14.55], [0.0, 1.83, 16.11], [-14.25, 0.91, 19.2], [0.0, 1.83, 20.76], [-14.25, 0.91, 22.32], [-0.01, 1.84, 25.41], [-14.25, 0.92, 26.96], [-15.82, 1.84, 28.53], [-15.84, 3.66, 6.81], [-1.58, 4.57, 8.37], [-15.84, 3.66, 9.93], [-1.58, 4.57, 12.99], [0.0, 3.66, 14.55], [-1.58, 4.57, 16.11], [0.0, 3.66, 19.2], [-1.58, 4.57, 20.76], [0.0, 3.66, 22.32], [-1.59, 4.58, 25.42], [-0.0, 3.67, 26.97], [-1.58, 4.58, 28.55], [-14.4, 3.78, 49.16], [-11.95, 4.36, 48.18], [-12.75, 1.8, 48.16], [-10.91, 0.67, 47.42], [-13.51, 3.45, 47.54], [-14.25, 5.11, 46.91], [-15.07, 2.53, 46.91], [-12.64, 3.12, 45.83], [-11.67, 0.39, 45.38], [-14.51, 0.99, 44.37], [-15.33, 3.93, 44.32], [-13.43, 2.84, 43.7], [-10.79, 0.1, 43.71], [-11.52, 1.75, 43.1], [-12.35, 4.71, 43.06], [-15.23, 5.28, 42.01], [-14.26, 2.55, 41.62], [-11.86, 3.13, 40.57], [-12.69, 0.6, 40.53], [-10.79, 5.0, 39.92], [-13.43, 2.26, 39.92], [-14.16, 3.91, 39.31], [-14.99, 1.38, 39.27], [-12.59, 1.95, 38.22], [-11.62, 4.71, 37.83], [-14.5, 5.29, 36.79], [-15.33, 2.75, 36.74], [-13.45, 1.66, 36.1], [-10.78, 4.42, 36.15], [-11.51, 0.61, 35.57], [-12.34, 3.51, 35.51], [-15.22, 4.09, 34.47], [-14.17, 1.47, 33.86], [-11.71, 1.87, 32.69], [-12.4, 4.76, 33.19], [-10.46, 3.69, 32.43], [-13.22, 0.75, 32.29], [-14.08, 2.24, 31.39], [-14.73, 5.15, 31.83], [-12.27, 0.05, 30.81], [-3.84, 3.78, 49.16], [-1.39, 4.36, 48.18], [-2.2, 1.8, 48.16], [-0.35, 0.67, 47.42], [-2.96, 3.45, 47.54], [-3.69, 5.11, 46.91], [-4.51, 2.53, 46.91], [-2.08, 3.12, 45.83], [-1.12, 0.39, 45.38], [-3.95, 0.99, 44.37], [-4.78, 3.93, 44.32], [-2.87, 2.84, 43.7], [-0.23, 0.1, 43.71], [-0.97, 1.75, 43.1], [-1.8, 4.71, 43.06], [-4.67, 5.28, 42.01], [-3.7, 2.55, 41.62], [-1.3, 3.13, 40.57], [-2.13, 0.6, 40.53], [-0.23, 5.0, 39.92], [-2.87, 2.26, 39.92], [-3.61, 3.91, 39.31], [-4.44, 1.38, 39.27], [-2.03, 1.95, 38.22], [-1.07, 4.71, 37.83], [-3.94, 5.29, 36.79], [-4.77, 2.75, 36.74], [-2.91, 1.66, 36.02], [-0.23, 4.42, 36.16], [-0.95, 0.6, 35.58], [-1.87, 3.6, 35.61], [-4.66, 3.9, 34.5], [-3.94, 0.68, 33.64], [-1.67, 2.16, 33.62], [-1.64, 5.05, 32.64], [-15.85, 3.31, 32.48], [-2.66, 1.17, 32.3], [-3.68, 2.76, 31.91], [-3.73, 0.13, 31.09], [-1.29, 1.81, 31.1], [-9.12, 3.78, 49.16], [-6.67, 4.36, 48.18], [-7.48, 1.8, 48.16], [-5.63, 0.67, 47.42], [-8.23, 3.45, 47.54], [-8.97, 5.11, 46.91], [-9.79, 2.53, 46.91], [-7.36, 3.12, 45.83], [-6.39, 0.39, 45.38], [-9.23, 0.99, 44.37], [-10.05, 3.93, 44.32], [-8.15, 2.84, 43.7], [-5.51, 0.1, 43.71], [-6.24, 1.75, 43.1], [-7.08, 4.71, 43.06], [-9.95, 5.28, 42.01], [-8.98, 2.55, 41.62], [-6.58, 3.13, 40.57], [-7.41, 0.6, 40.53], [-5.51, 5.0, 39.92], [-8.15, 2.26, 39.92], [-8.88, 3.91, 39.31], [-9.72, 1.38, 39.27], [-7.31, 1.95, 38.22], [-6.34, 4.71, 37.83], [-9.22, 5.29, 36.79], [-10.05, 2.75, 36.74], [-8.16, 1.66, 36.09], [-5.51, 4.39, 36.15], [-6.19, 0.61, 35.6], [-7.09, 3.52, 35.54], [-9.87, 4.22, 34.48], [-8.92, 1.84, 33.82], [-6.4, 2.32, 32.79], [-7.17, 5.18, 33.37], [-5.25, 4.37, 32.38], [-7.86, 1.15, 32.33], [-8.65, 2.63, 31.35], [-9.33, 5.51, 31.8], [-6.7, 0.34, 31.01]], "largest_force_eV_per_A": 0.065}, "notes_on_the_results": {"warnings": ["The slab of CaPdF₆ carries a field, by which its levels are put 0.15 eV lower at the interface than in its middle. The values are less sure for that.", "In r²SCAN's narrower gaps the two crystals' bands overlap, so charge that passes between them may make the offsets too small.", "The joined cell has rearranged, moving an atom of F in CaPdF₆ by 1.3 Å, and another search could end elsewhere.", "Alone, the slab of CaPdF₆ has rearranged, moving an atom of F by 1.4 Å, much as in the joined cell. Its bare levels are that slab's, and the work is measured against it."]}, "run_times": ["structure search with the learned potential PET-MAD and D3 (240 atoms): 514 s on 16 vCPUs (AMD EPYC).", "r²SCAN+rVV10 potentials and edges of a bulk crystal in our DFT code, 2 runs (6 to 8 atoms): 7 to 11 s each on 16 vCPUs (AMD EPYC, Intel Xeon).", "HSE06 band edges of a bulk crystal in our DFT code, 2 runs (6 to 8 atoms): 10 to 24 s each on 16 vCPUs (AMD EPYC).", "r²SCAN+rVV10 relaxation of a slab in our DFT code, 3 runs (120 to 240 atoms): 95 to 3,542 s each on 16 vCPUs (Intel Xeon).", "r²SCAN+rVV10 single point of a slab in our DFT code, 3 runs (120 to 240 atoms): 132 to 610 s each on 16 vCPUs (Intel Xeon)."]}